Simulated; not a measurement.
{"material": "R-3m Sb(0001) on I-42m Cu₂CdSiTe₄(110)", "family": "metals on semiconductors and insulators", "design": {"substrate": "Cu2CdSiTe4", "film": "Sb", "fit": 1}, "method": "One abrupt interface between two stoichiometric slabs in vacuum, at 0 K, with the film strained to the substrate. Indices are on the axes of each space group's standard setting. Each crystal was relaxed beforehand in r²SCAN+rVV10 in VASP. The learned potential PET-MAD ranked its faces and endings, and with D3 chose the arrangement, and but for magnetic metals and some other magnets set the film's thinning and inner displacements and each slab's far face, which DFT holds as they are. r²SCAN+rVV10 in our DFT code (PAW, 480 eV, dipole correction) relaxed up to 6 Å on each side of the interface, and the same atoms of each slab alone, for up to three pairs of endings. The values are those of the pair with the highest work of separation less the cost of its two cuts, which is the potential's less what the bare slabs gain in DFT. Band edges are those of the unstrained bulk crystals in HSE06, plus any spin–orbit shift from r²SCAN in VASP, lined up by the atoms' potentials in each slab's middle, and followed to the interface along any field there.", "check_against_measurements": {"summary": "The barriers were compared with published measurements on 249 pairs, whatever face was measured and with a pair's two barriers related by its measured gap, and were 0.45 eV off for electrons and 0.53 for holes (root mean square), with the largest misses on wide gaps. Their differences between two substrates under one metal beat predicting none, though for electrons only narrowly without the gaps of over 5 eV, but those between two metals on one substrate didn't: they were 0.44 eV off against 0.38, though 70% of those measured at 0.2 eV or more had the right sign. The works were compared with those of 62 pairs, mostly from liquid drops on ceramics or glass and then raised by 28% (the median by which the solid metals' calculated surface energies exceed their liquids' measured surface tensions), and were 0.76 J/m² too high on average, most of all on nitrides, SiC and diamond, and their differences were worse than predicting none (1.04 against 0.54 J/m²). The dipole is unchecked. Where two metals' barriers were calculated to differ by 0.65 eV or more, the measured difference was typically a third of that, so a ranking of metals is the calculation's, and may not hold in real contacts. The 25 electron barriers that were calculated at 0.6 eV or less, with 1.5 eV or more for holes, were 0.5 eV too low on average. About a fifth of the library was added after this comparison: most of its magnets, ordered alloys and semimetals, every crystal of over 24 atoms, and those with Pr, Nd or a noble gas. Eleven electron barriers with those metals, seven of them Cr's, were then 0.77 eV off, or 0.43 without Cr on BN, which was 2.2 eV too low. Three more were stopped unfinished.", "properties": {"electron barrier": {"bar": "missed, with an error in a change of substrate of 0.63 eV, against a bar of 0.40 and 1.31 for predicting no change", "least_change_taken_as_resolved": "0.65 eV"}, "hole barrier": {"bar": "missed, with an error in a change of substrate of 0.80 eV, against a bar of 0.40 and 1.71 for predicting no change", "least_change_taken_as_resolved": "0.8 eV"}}, "failed": {"a barrier's change between two metals on one substrate": "an error of 0.44 eV, against a bar of 0.40 and 0.38 for predicting no change", "work of separation": "an error in a change of 1.04 J/m², against a bar of 0.45 and 0.54 for predicting no change"}}, "known_limit": "Against measurements of liquid metals on crystals with a gap, this method's works of separation did worse than predicting no change. They are those of ideal, clean faces, and can be many times the measured ones, above all on diamond, SiC and nitrides. Our DFT code often warns that a k-mesh, which is shifted off Γ, lacks the crystal's symmetry. For 107 bulk crystals with that warning, the HSE06 gaps were within 0.1 eV of VASP's. Its effect on the slabs is untested.", "warnings": ["Nothing tests how far the two crystals would react in time, or whether this interface could be grown. Other faces, endings or oxygen contents can give very different values."], "caution": "Some of these results are doubtful; see the notes after them.", "substrate": {"formula": "Cu2CdSiTe4", "space_group": "I-42m", "lattice_lengths_A": [6.119, 6.119, 11.788], "face": "(110)", "cells_in_the_ending": 1, "outer_planes_before_relaxing": "CuTe, CdSiTe₂ at 2.2 Å (the cut goes through a plane of Cu₂Te₂, and leaves it partly filled, with CuTe)", "on_the_relaxed_bare_face": "each element's outermost atom lies at a depth of 0.0 Å for Te, 0.8 Å for Cu, 2.1 Å for Si and 2.8 Å for Cd", "hse06_gap_eV": 1.14, "r2scan_rvv10_gap_without_spin_orbit_coupling_eV": 0.75, "spin_orbit_coupling_included": true, "bare_ionisation_energy_eV": 5.28, "bare_electron_affinity_eV": 4.14}, "film": {"formula": "Sb", "space_group": "R-3m", "lattice_lengths_A": [4.33, 4.33, 11.337], "face": "(0001)", "cells_in_the_ending": 1, "outer_planes_before_relaxing": "Sb, Sb at 1.5 Å", "note": "The lattice lengths are the unstrained crystal's, and the bare levels the strained film's.", "bare_work_function_eV": 4.1}, "fit": "10 cells of Sb(0001) on 3 of Cu₂CdSiTe₄(110), with [10-10] along [1-11], in 153.0 Å² and 224 atoms; the film is strained by −1.1% and −4.7% in the plane and +3.9% along its normal", "values": {"electron_barrier_eV": 0.25, "hole_barrier_eV": 0.89, "work_of_separation_J_per_m2": 0.35, "shortest_distance_across_A": 2.55, "interface_dipole_eV": -0.3}, "standard_errors": {}, "definitions": {"electron_barrier_eV": "The substrate's conduction edge less the Fermi level.", "hole_barrier_eV": "The Fermi level less the substrate's valence edge.", "work_of_separation_J_per_m2": "The energy to part the interface into two relaxed slabs, with the film still strained.", "shortest_distance_across_A": "The shortest distance between an atom of the substrate and one of the film.", "interface_dipole_eV": "How far joining raises the film's levels against the substrate's, from where a common vacuum level puts them."}, "search": ["the learned potential PET-MAD, with D3's dispersion, relaxed 32 placings, and has a work of separation of 0.38 J/m² for this one", "Cu₂CdSiTe₄ ends, before relaxing and in one cell of its face, in CuTe, CdSiTe₂ at 2.2 Å (the cut goes through a plane of Cu₂Te₂, and leaves it partly filled, with CuTe)", "Sb ends, before relaxing and in one cell of its face, in Sb, Sb at 1.5 Å"], "other_endings": [], "bonding": "shortest distance across 2.55 Å (Sb–Cu, the film's atom first); contacts within 1.17 times their covalent radii and 0.7 Å of both atoms' shortest: Sb–Cu 2.6 per nm² at 2.55–2.82 Å", "structure": {"cell_A": [[7.312, 0.0, 0.0], [0.74, 20.928, 0.0], [0.0, 0.0, 56.0]], "symbols": "Cu Te Cd Si Te Te Te Cu Cu Te Cd Si Te Te Te Cu Cu Te Cd Si Te Te Te Cu Cu Te Cd Si Te Te Te Cu Cu Te Cd Si Te Te Te Cu Cu Te Cd Si Te Te Te Cu Cu Te Cd Si Te Te Te Cu Cu Te Cd Si Te Te Te Cu Cu Te Cd Si Te Te Te Cu Cu Te Cd Si Te Te Te Cu Cu Te Cd Si Te Te Te Cu Cu Te Cd Si Te Te Te Cu Cu Te Cd Si Te Te Te Cu Cu Te Cd Si Te Te Te Cu Cu Te Cd Si Te Te Te Cu Cu Te Cd Si Te Te Te Cu Cu Te Cd Si Te Te Te Cu Cu Te Cd Si Te Te Te Cu Sb Sb Sb Sb Sb Sb Sb Sb Sb Sb Sb Sb Sb Sb Sb Sb Sb Sb Sb Sb Sb Sb Sb Sb Sb Sb Sb Sb Sb Sb Sb Sb Sb Sb Sb Sb Sb Sb Sb Sb Sb Sb Sb Sb Sb Sb Sb Sb Sb Sb Sb Sb Sb Sb Sb Sb Sb Sb Sb Sb Sb Sb Sb Sb Sb Sb Sb Sb Sb Sb Sb Sb Sb Sb Sb Sb Sb Sb Sb Sb", "substrate_atoms": 144, "positions_from_the_learned_potential_A": [[4.3, 0.52, 8.06], [6.52, 0.99, 7.24], [3.1, 3.41, 10.06], [7.3, 0.01, 9.36], [2.47, 0.71, 9.64], [5.47, 4.47, 9.19], [6.12, 0.95, 11.44], [6.07, 3.55, 11.51], [4.52, 20.91, 11.73], [1.24, 4.43, 11.86], [7.31, 0.0, 13.82], [2.56, 3.49, 13.82], [5.02, 4.15, 13.82], [2.67, 0.94, 13.82], [1.28, 4.43, 15.81], [3.66, 0.0, 15.99], [6.22, 3.49, 15.99], [6.03, 0.94, 16.16], [2.56, 3.49, 18.15], [7.31, 0.0, 18.15], [2.46, 0.66, 18.15], [5.23, 4.43, 18.15], [6.03, 0.94, 20.14], [6.22, 3.49, 20.31], [3.66, 0.0, 20.31], [1.28, 4.43, 20.49], [7.31, 0.0, 22.48], [2.56, 3.49, 22.48], [5.02, 4.15, 22.48], [2.67, 0.94, 22.48], [1.28, 4.43, 24.46], [3.66, 0.0, 24.64], [6.22, 3.49, 24.64], [6.03, 0.94, 24.82], [2.56, 3.49, 26.8], [7.31, 0.0, 26.8], [2.46, 0.66, 26.8], [5.23, 4.43, 26.8], [6.02, 0.9, 28.8], [6.34, 3.44, 28.9], [3.47, 0.1, 29.15], [1.35, 4.49, 29.08], [1.3, 20.7, 30.57], [2.61, 3.55, 31.08], [5.15, 4.05, 31.1], [2.84, 1.04, 31.49], [1.7, 5.06, 32.86], [6.51, 4.77, 33.1], [2.11, 7.5, 8.06], [4.33, 7.97, 7.24], [0.91, 10.38, 10.06], [5.11, 6.98, 9.36], [0.28, 7.69, 9.64], [3.28, 11.44, 9.19], [3.93, 7.93, 11.44], [3.88, 10.53, 11.51], [1.59, 6.96, 11.73], [6.37, 11.4, 11.86], [5.12, 6.98, 13.82], [7.68, 10.46, 13.82], [2.83, 11.12, 13.82], [0.48, 7.92, 13.82], [6.4, 11.41, 15.81], [1.47, 6.98, 15.99], [4.03, 10.46, 15.99], [3.84, 7.92, 16.16], [7.68, 10.46, 18.15], [5.12, 6.98, 18.15], [7.58, 7.64, 18.15], [3.04, 11.41, 18.15], [3.84, 7.92, 20.14], [4.03, 10.46, 20.31], [1.47, 6.98, 20.31], [6.4, 11.41, 20.49], [5.12, 6.98, 22.48], [7.68, 10.46, 22.48], [2.83, 11.12, 22.48], [0.48, 7.92, 22.48], [6.4, 11.41, 24.46], [1.47, 6.98, 24.64], [4.03, 10.46, 24.64], [3.84, 7.92, 24.82], [7.68, 10.46, 26.8], [5.12, 6.98, 26.8], [7.58, 7.64, 26.8], [3.04, 11.41, 26.8], [3.83, 7.92, 28.79], [4.1, 10.48, 28.96], [1.32, 7.08, 29.11], [6.45, 11.47, 29.08], [5.66, 6.77, 30.55], [0.38, 10.52, 31.08], [2.91, 11.08, 31.17], [0.65, 8.02, 31.42], [6.63, 11.81, 32.93], [4.22, 10.91, 33.37], [7.23, 14.47, 8.06], [2.14, 14.94, 7.24], [6.03, 17.36, 10.06], [2.92, 13.96, 9.36], [5.4, 14.66, 9.64], [1.09, 18.42, 9.19], [1.74, 14.9, 11.44], [1.69, 17.5, 11.51], [6.71, 13.93, 11.73], [4.18, 18.38, 11.86], [2.93, 13.95, 13.82], [5.49, 17.44, 13.82], [7.95, 18.1, 13.82], [5.6, 14.9, 13.82], [4.21, 18.38, 15.81], [6.59, 13.95, 15.99], [1.84, 17.44, 15.99], [1.65, 14.89, 16.16], [5.49, 17.44, 18.15], [2.93, 13.95, 18.15], [5.39, 14.61, 18.15], [0.85, 18.38, 18.15], [1.65, 14.89, 20.14], [1.84, 17.44, 20.31], [6.59, 13.95, 20.31], [4.21, 18.38, 20.49], [2.93, 13.95, 22.48], [5.49, 17.44, 22.48], [7.95, 18.1, 22.48], [5.6, 14.9, 22.48], [4.21, 18.38, 24.46], [6.59, 13.95, 24.64], [1.84, 17.44, 24.64], [1.65, 14.89, 24.82], [5.49, 17.44, 26.8], [2.93, 13.95, 26.8], [5.39, 14.61, 26.8], [0.85, 18.38, 26.8], [1.62, 14.91, 28.78], [1.82, 17.5, 29.03], [6.44, 14.06, 29.11], [4.22, 18.43, 29.07], [3.41, 13.78, 30.57], [5.42, 17.45, 31.07], [7.94, 18.05, 31.27], [5.75, 14.96, 31.43], [4.14, 18.65, 32.85], [2.07, 17.24, 33.21], [4.74, 20.13, 48.76], [5.3, 1.26, 47.19], [7.2, 20.04, 44.78], [0.44, 1.17, 43.23], [5.31, 1.2, 40.88], [7.22, 20.01, 39.32], [4.79, 19.94, 36.9], [5.36, 1.05, 35.35], [4.15, 3.38, 48.76], [5.45, 5.45, 47.19], [6.6, 3.3, 44.78], [0.59, 5.36, 43.23], [5.46, 5.38, 40.88], [6.61, 3.26, 39.32], [4.17, 3.15, 36.9], [5.53, 5.23, 35.39], [0.42, 1.29, 48.76], [1.72, 3.35, 47.19], [2.87, 1.21, 44.78], [4.17, 3.27, 43.23], [1.73, 3.29, 40.88], [2.89, 1.16, 39.33], [0.37, 1.07, 37.05], [1.7, 3.08, 35.39], [4.3, 7.57, 48.76], [5.6, 9.63, 47.19], [6.75, 7.49, 44.78], [0.74, 9.54, 43.23], [5.61, 9.57, 40.88], [6.76, 7.45, 39.31], [4.29, 7.39, 36.9], [5.51, 9.46, 35.26], [0.57, 5.48, 48.76], [1.87, 7.54, 47.19], [3.02, 5.39, 44.78], [4.32, 7.45, 43.23], [1.88, 7.47, 40.88], [3.04, 5.35, 39.31], [0.63, 5.27, 36.95], [1.88, 7.37, 35.34], [4.45, 11.75, 48.76], [5.75, 13.82, 47.19], [6.9, 11.67, 44.78], [0.89, 13.73, 43.23], [5.76, 13.75, 40.88], [6.91, 11.64, 39.31], [4.49, 11.58, 36.96], [5.71, 13.7, 35.4], [0.72, 9.66, 48.76], [2.02, 11.72, 47.19], [3.17, 9.58, 44.78], [4.47, 11.64, 43.23], [2.03, 11.66, 40.88], [3.17, 9.53, 39.3], [0.76, 9.56, 36.8], [2.18, 11.53, 35.18], [4.59, 15.94, 48.76], [5.89, 18.0, 47.19], [7.05, 15.86, 44.78], [1.04, 17.91, 43.23], [5.91, 17.94, 40.88], [7.06, 15.8, 39.31], [4.63, 15.86, 36.92], [6.03, 17.85, 35.34], [0.86, 13.85, 48.76], [2.16, 15.91, 47.19], [3.32, 13.76, 44.78], [4.62, 15.82, 43.23], [2.18, 15.85, 40.88], [3.33, 13.72, 39.31], [0.92, 13.67, 36.78], [2.17, 15.87, 35.35], [1.01, 18.03, 48.76], [2.31, 20.1, 47.19], [3.47, 17.95, 44.78], [4.77, 20.01, 43.23], [2.32, 20.03, 40.88], [3.46, 17.9, 39.31], [1.08, 17.88, 37.08], [2.27, 19.93, 35.47]], "relaxed_positions_A": [[4.3, 0.52, 8.06], [6.52, 0.99, 7.24], [3.1, 3.41, 10.06], [7.3, 0.01, 9.36], [2.47, 0.71, 9.64], [5.47, 4.47, 9.19], [6.12, 0.95, 11.44], [6.07, 3.55, 11.51], [4.52, 20.91, 11.73], [1.24, 4.43, 11.86], [7.31, 0.0, 13.82], [2.56, 3.49, 13.82], [5.02, 4.15, 13.82], [2.67, 0.94, 13.82], [1.28, 4.43, 15.81], [3.66, 0.0, 15.99], [6.22, 3.49, 15.99], [6.03, 0.94, 16.16], [2.56, 3.49, 18.15], [7.31, 0.0, 18.15], [2.46, 0.66, 18.15], [5.23, 4.43, 18.15], [6.03, 0.94, 20.14], [6.22, 3.49, 20.31], [3.66, 0.0, 20.31], [1.28, 4.43, 20.49], [7.31, 0.0, 22.48], [2.56, 3.49, 22.48], [5.02, 4.15, 22.48], [2.67, 0.94, 22.48], [1.28, 4.43, 24.46], [3.66, 0.0, 24.64], [6.22, 3.49, 24.64], [6.03, 0.94, 24.82], [2.56, 3.49, 26.8], [7.31, 0.0, 26.8], [2.46, 0.66, 26.8], [5.23, 4.43, 26.8], [6.02, 0.9, 28.8], [6.32, 3.44, 28.91], [3.5, 0.09, 29.12], [1.33, 4.48, 29.07], [1.26, 20.71, 30.62], [2.59, 3.59, 31.07], [5.15, 4.07, 31.1], [2.82, 1.06, 31.44], [1.7, 5.08, 32.85], [6.51, 4.8, 33.09], [2.11, 7.5, 8.06], [4.33, 7.97, 7.24], [0.91, 10.38, 10.06], [5.11, 6.98, 9.36], [0.28, 7.69, 9.64], [3.28, 11.44, 9.19], [3.93, 7.93, 11.44], [3.88, 10.53, 11.51], [1.59, 6.96, 11.73], [6.37, 11.4, 11.86], [5.12, 6.98, 13.82], [7.68, 10.46, 13.82], [2.83, 11.12, 13.82], [0.48, 7.92, 13.82], [6.4, 11.41, 15.81], [1.47, 6.98, 15.99], [4.03, 10.46, 15.99], [3.84, 7.92, 16.16], [7.68, 10.46, 18.15], [5.12, 6.98, 18.15], [7.58, 7.64, 18.15], [3.04, 11.41, 18.15], [3.84, 7.92, 20.14], [4.03, 10.46, 20.31], [1.47, 6.98, 20.31], [6.4, 11.41, 20.49], [5.12, 6.98, 22.48], [7.68, 10.46, 22.48], [2.83, 11.12, 22.48], [0.48, 7.92, 22.48], [6.4, 11.41, 24.46], [1.47, 6.98, 24.64], [4.03, 10.46, 24.64], [3.84, 7.92, 24.82], [7.68, 10.46, 26.8], [5.12, 6.98, 26.8], [7.58, 7.64, 26.8], [3.04, 11.41, 26.8], [3.82, 7.92, 28.79], [4.08, 10.48, 28.97], [1.34, 7.07, 29.09], [6.44, 11.48, 29.06], [5.62, 6.78, 30.61], [0.37, 10.56, 31.06], [2.92, 11.1, 31.17], [0.63, 8.04, 31.37], [6.64, 11.82, 32.94], [4.25, 10.88, 33.38], [7.23, 14.47, 8.06], [2.14, 14.94, 7.24], [6.03, 17.36, 10.06], [2.92, 13.96, 9.36], [5.4, 14.66, 9.64], [1.09, 18.42, 9.19], [1.74, 14.9, 11.44], [1.69, 17.5, 11.51], [6.71, 13.93, 11.73], [4.18, 18.38, 11.86], [2.93, 13.95, 13.82], [5.49, 17.44, 13.82], [7.95, 18.1, 13.82], [5.6, 14.9, 13.82], [4.21, 18.38, 15.81], [6.59, 13.95, 15.99], [1.84, 17.44, 15.99], [1.65, 14.89, 16.16], [5.49, 17.44, 18.15], [2.93, 13.95, 18.15], [5.39, 14.61, 18.15], [0.85, 18.38, 18.15], [1.65, 14.89, 20.14], [1.84, 17.44, 20.31], [6.59, 13.95, 20.31], [4.21, 18.38, 20.49], [2.93, 13.95, 22.48], [5.49, 17.44, 22.48], [7.95, 18.1, 22.48], [5.6, 14.9, 22.48], [4.21, 18.38, 24.46], [6.59, 13.95, 24.64], [1.84, 17.44, 24.64], [1.65, 14.89, 24.82], [5.49, 17.44, 26.8], [2.93, 13.95, 26.8], [5.39, 14.61, 26.8], [0.85, 18.38, 26.8], [1.62, 14.92, 28.78], [1.8, 17.5, 29.04], [6.47, 14.06, 29.09], [4.2, 18.43, 29.05], [3.36, 13.8, 30.65], [5.4, 17.48, 31.06], [7.93, 18.07, 31.27], [5.73, 14.98, 31.39], [4.09, 18.64, 32.85], [2.04, 17.22, 33.21], [4.76, 20.11, 48.76], [5.32, 1.24, 47.2], [7.22, 20.02, 44.79], [0.47, 1.16, 43.23], [5.33, 1.18, 40.88], [7.21, 19.98, 39.32], [4.8, 19.92, 36.88], [5.39, 1.05, 35.37], [4.17, 3.37, 48.76], [5.47, 5.43, 47.2], [6.62, 3.28, 44.79], [0.61, 5.34, 43.23], [5.48, 5.36, 40.88], [6.62, 3.24, 39.32], [4.19, 3.14, 36.91], [5.51, 5.23, 35.39], [0.44, 1.27, 48.76], [1.74, 3.34, 47.2], [2.89, 1.19, 44.79], [4.2, 3.25, 43.23], [1.75, 3.27, 40.88], [2.89, 1.14, 39.33], [0.4, 1.08, 37.12], [1.71, 3.03, 35.41], [4.32, 7.55, 48.76], [5.62, 9.61, 47.2], [6.77, 7.47, 44.79], [0.76, 9.53, 43.23], [5.63, 9.55, 40.88], [6.77, 7.43, 39.32], [4.3, 7.38, 36.93], [5.49, 9.45, 35.29], [0.59, 5.46, 48.76], [1.89, 7.52, 47.2], [3.04, 5.38, 44.79], [4.34, 7.43, 43.23], [1.9, 7.46, 40.88], [3.04, 5.33, 39.32], [0.64, 5.24, 36.93], [1.88, 7.37, 35.37], [4.47, 11.74, 48.76], [5.77, 13.8, 47.2], [6.92, 11.65, 44.79], [0.91, 13.71, 43.23], [5.78, 13.74, 40.88], [6.91, 11.62, 39.32], [4.48, 11.57, 36.97], [5.69, 13.7, 35.41], [0.74, 9.64, 48.76], [2.04, 11.71, 47.2], [3.19, 9.56, 44.79], [4.49, 11.62, 43.23], [2.05, 11.64, 40.88], [3.18, 9.52, 39.31], [0.74, 9.55, 36.8], [2.17, 11.51, 35.18], [4.61, 15.92, 48.76], [5.92, 17.99, 47.2], [7.07, 15.84, 44.79], [1.06, 17.9, 43.23], [5.93, 17.92, 40.88], [7.07, 15.79, 39.32], [4.63, 15.85, 36.93], [6.04, 17.82, 35.35], [0.88, 13.83, 48.76], [2.19, 15.89, 47.2], [3.34, 13.75, 44.79], [4.64, 15.8, 43.23], [2.2, 15.83, 40.88], [3.34, 13.71, 39.33], [0.92, 13.65, 36.76], [2.17, 15.85, 35.35], [1.03, 18.02, 48.76], [2.33, 20.08, 47.2], [3.49, 17.93, 44.79], [4.79, 19.99, 43.23], [2.34, 20.01, 40.88], [3.49, 17.89, 39.32], [1.08, 17.86, 37.09], [2.26, 19.95, 35.49]], "largest_force_eV_per_A": 0.049}, "notes_on_the_results": {"warnings": ["Cu₂CdSiTe₄'s bare levels, and so the dipole, are those of its partly filled plane, and may be far from a real surface's. So may the line-up, where the crystals hardly bond.", "Sb has few states at its Fermi level, which its faces, strain or doping can therefore move, and it's calculated without spin–orbit coupling.", "The joined cell has rearranged, moving an atom of Cu in Cu₂CdSiTe₄ by 1.4 Å, and another search could end elsewhere."]}, "run_times": ["structure search with the learned potential PET-MAD and D3 (224 atoms): 301 s on 16 vCPUs (AMD EPYC).", "r²SCAN+rVV10 potentials and edges of a bulk crystal in our DFT code (8 atoms): 8 s on 16 vCPUs (AMD EPYC).", "HSE06 band edges of a bulk crystal in our DFT code (8 atoms): 15 s on 16 vCPUs (AMD EPYC).", "r²SCAN+rVV10 relaxation of a slab in our DFT code, 3 runs (80 to 224 atoms): 77 to 1,306 s each on 16 vCPUs (AMD EPYC, Intel Xeon).", "r²SCAN+rVV10 single point of a slab in our DFT code, 2 runs (144 to 224 atoms): 497 to 801 s each on 60 vCPUs (Intel Xeon).", "r²SCAN+rVV10 single point of a slab in our DFT code (80 atoms): 139 s on 16 vCPUs (Intel Xeon)."]}